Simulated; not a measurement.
{"material": "P-6c2 BaTiSi₃O₉(11-20) on Fd-3m ZnAl₂O₄(111)", "family": "junctions of semiconductors and insulators", "design": {"substrate": "ZnAl2O4", "film": "BaTiSi3O9", "fit": 1}, "method": "One abrupt interface between two stoichiometric slabs in vacuum, at 0 K, with the film strained to the substrate. Indices are on the axes of each space group's standard setting. Each crystal was relaxed beforehand in r²SCAN+rVV10 in VASP. The learned potential PET-MAD ranked its faces and endings, and with D3 chose the arrangement, and but for magnetic metals and some other magnets set the film's thinning and inner displacements and each slab's far face, which DFT holds as they are. r²SCAN+rVV10 in our DFT code (PAW, 480 eV, dipole correction) relaxed up to 6 Å on each side of the interface, and the same atoms of each slab alone, for up to three pairs of endings. The values are those of the pair with the highest work of separation less the cost of its two cuts, which is the potential's less what the bare slabs gain in DFT. That pair's bare substrate is then looked up in a table, made once beforehand, of the slabs that this library's calculations relaxed for the same cut of that face. The lowest in the same cell and on the same k-mesh is taken, unless one on another mesh, or in a smaller cell that tiles this one, is clearly lower. Any with more paired anions is passed over. The table's slab is run as it stands, in this cell and on this k-mesh, and here it's 0.52 J/m² lower than the search's own. So the work of separation, the substrate's bare levels and the dipole are that slab's. The field that carries the joined cell's band edges to the interface is still fitted with the search's own slab. That pair's bare film is then compared, by its shape, with a table, made once beforehand, of the substrates that this library's calculations relaxed for the same cut of its face. Here the most like of them lies clearly above the lowest in a cell that tiles this one, of those with no more paired anions. So the film is also started from that lowest slab, strained to fit, and relaxed and run in the same way as the search's. It ends 0.28 J/m² lower, so the work of separation, the film's bare levels and the dipole are that film's. The field that carries the film's band edges to the interface in the joined cell is still fitted with the search's own film. Band edges are those of the unstrained bulk crystals in HSE06, plus any spin–orbit shift, lined up by the atoms' potentials in each slab's middle, and followed to the interface along any field there. The spin–orbit shifts of ZnAl₂O₄ and BaTiSi₃O₉ are from r²SCAN in VASP.", "check_against_measurements": {"summary": "The valence offsets were compared with published measurements on 103 pairs, whatever face was measured, and the conduction offsets on 40, many of them derived from measured gaps. They were 0.91 and 0.93 eV off (root mean square). Half of the valence offsets were within 0.38 eV, but 19 missed by over 1 eV, and the worst by 3.9 eV. Sorted afterwards, those with a face that is said to be made neutral by a partly filled plane, or with a warning of a field, did no better than predicting no change, and those with a gap of over 6 eV were about 1.2 eV off. The work and the dipole are unchecked. About a fifth of the library was added after this comparison: most of its magnets, ordered alloys and semimetals, every crystal of over 24 atoms, and those with Pr, Nd or a noble gas.", "properties": {"valence offset": {"bar": "missed, with a mean error in a change of 0.92 eV, against a bar of 0.35 and 1.76 for predicting no change", "least_change_taken_as_resolved": "0.95 eV"}, "conduction offset": {"bar": "missed, with a mean error in a change of 0.70 eV, against a bar of 0.35 and 1.42 for predicting no change", "least_change_taken_as_resolved": "0.95 eV"}}}, "known_limit": "Our DFT code often warns that a k-mesh, which is shifted off Γ, lacks the crystal's symmetry. For 107 bulk crystals with that warning, the HSE06 gaps were within 0.1 eV of VASP's. Its effect on the slabs is untested.", "warnings": ["Only those faces of BaTiSi₃O₉ that have small cells were tried, so it may have one of lower energy.", "Nothing tests how far the two crystals would react in time, or whether this interface could be grown. Other faces, endings or oxygen contents can give very different values."], "caution": "Some of these results are doubtful; see the notes after them.", "substrate": {"formula": "ZnAl2O4", "space_group": "Fd-3m", "lattice_lengths_A": [8.061, 8.061, 8.061], "face": "(111)", "cells_in_the_ending": 2, "outer_planes_before_relaxing": "Al, Zn₂ at 0.6 Å, O₈ at 1.3 Å, Al₆ at 2.3 Å", "on_the_relaxed_bare_face": "each element's outermost atom lies at a depth of 0.0 Å for O, 1.1 Å for Zn and 1.3 Å for Al", "hse06_gap_eV": 6.04, "r2scan_rvv10_gap_without_spin_orbit_coupling_eV": 4.76, "spin_orbit_coupling_included": true, "bare_ionisation_energy_eV": 8.56, "bare_electron_affinity_eV": 2.52}, "film": {"formula": "BaTiSi3O9", "space_group": "P-6c2", "lattice_lengths_A": [6.63, 6.63, 9.784], "face": "(11-20)", "cells_in_the_ending": 1, "outer_planes_before_relaxing": "O, SiO₃ at 0.6 Å, Si at 1.1 Å, O₄ at 1.5 Å (the cut goes through a plane of SiO₅, and leaves it partly filled, with O)", "on_the_relaxed_bare_face": "each element's outermost atom lies at a depth of 0.0 Å for O, 0.6 Å for Si, 1.6 Å for Ba and 2.1 Å for Ti", "note": "The lattice lengths are the unstrained crystal's, and the bare levels the strained film's.", "hse06_gap_eV": 5.07, "r2scan_rvv10_gap_without_spin_orbit_coupling_eV": 3.72, "spin_orbit_coupling_included": true, "bare_ionisation_energy_eV": 9.2, "bare_electron_affinity_eV": 4.13}, "fit": "1 cell of BaTiSi₃O₉(11-20) on 4 of ZnAl₂O₄(111), with [0001] along [11-2], in 112.5 Å² and 392 atoms; the film is strained by +0.9% and −0.7% in the plane and +0.0% along its normal", "values": {"valence_offset_eV": -2.0, "conduction_offset_eV": -2.97, "work_of_separation_J_per_m2": 1.13, "shortest_distance_across_A": 1.63, "interface_dipole_eV": -1.37, "alignment": "staggered (type II), with the lower conduction edge in BaTiSi₃O₉ and the higher valence edge in ZnAl₂O₄"}, "standard_errors": {}, "definitions": {"valence_offset_eV": "The film's valence edge less the substrate's.", "conduction_offset_eV": "The film's conduction edge less the substrate's.", "work_of_separation_J_per_m2": "The energy to part the interface into two relaxed slabs, with the film still strained.", "shortest_distance_across_A": "The shortest distance between an atom of the substrate and one of the film.", "interface_dipole_eV": "How far joining raises the film's levels against the substrate's, from where a common vacuum level puts them."}, "search": ["the learned potential PET-MAD, with D3's dispersion, relaxed 32 placings, and has a work of separation of 1.99 J/m² for this one, against its own bare slabs", "ZnAl₂O₄(111) is made neutral by a partly filled outer plane, and ends, before relaxing and in 2 cells of its face, in Al, Zn₂ at 0.6 Å, O₈ at 1.3 Å, Al₆ at 2.3 Å", "BaTiSi₃O₉ ends, before relaxing and in one cell of its face, in O, SiO₃ at 0.6 Å, Si at 1.1 Å, O₄ at 1.5 Å (the cut goes through a plane of SiO₅, and leaves it partly filled, with O)"], "other_endings": [], "bonding": "shortest distance across 1.63 Å (Si–O, the film's atom first); contacts within 1.17 times their covalent radii and 0.7 Å of both atoms' shortest: Si–O 0.9 per nm² at 1.63 Å, O–Al 2.7 per nm² at 1.78–1.85 Å, O–Zn 0.9 per nm² at 1.99 Å, Ba–O 2.7 per nm² at 2.58–3.00 Å, Ba–Al 0.9 per nm² at 3.25 Å", "structure": {"cell_A": [[-8.55, -4.936, 0.0], [5.7, -9.873, 0.0], [0.0, 0.0, 53.76]], "symbols": "Al Zn Zn O O O O O O O O Al Al Al Al Al Al O O O O O O O O Zn Zn Al Al Zn Zn O O O O O O O O Al Al Al Al Al Al O O O O O O O O Zn Zn Al Al Zn Zn O O O O O O O O Al Al Al Al Al Al O O O O O O O O Zn Zn Al Al Zn Zn O O O O O O O O Al Al Al Al Al Al O O O O O O O O Zn Zn Al Al Zn Zn O O O O O O O O Al Al Al Al Al Al O O O O O O O O Zn Zn Al Al Zn Zn O O O O O O O O Al Al Al Al Al Al O O O O O O O O Zn Zn Al Al Zn Zn O O O O O O O O Al Al Al Al Al Al O O O O O O O O Zn Zn Al Al Zn Zn O O O O O O O O Al Al Al Al Al Al O O O O O O O O Zn Zn Al O O O Si O Si O O O O Si O Ba Ba Ti Ti O Si O O O O O Si O O O Si Si O O O Si O O O O O Si O Ba Ba Ti Ti O Si O O O O O Si O O O Si Si O O O Si O O O O O Si O Ba Ba Ti Ti O Si O O O O O Si O O O Si Si O O O Si O O O O O Si O Ba Ba Ti Ti O Si O O O O O Si O O O Si Si O O O Si O O O O O Si O Ba Ba Ti Ti O Si O O O O O Si O O O Si Si O O O Si O O O O O Si O Ba Ba Ti Ti O Si O O O O Si O Si O O O", "substrate_atoms": 224, "positions_from_the_learned_potential_A": [[-0.01, -6.6, 6.66], [-2.95, -8.29, 7.24], [0.08, -3.25, 7.31], [-4.38, -7.32, 7.7], [-1.3, -7.34, 7.52], [-5.68, -5.07, 7.7], [-1.58, -2.42, 7.51], [-6.99, -7.33, 7.73], [-0.03, -5.1, 7.51], [2.82, -4.95, 7.79], [-2.82, -4.92, 7.8], [-1.51, -5.73, 8.77], [1.52, -5.71, 8.79], [-2.87, -3.38, 8.77], [-7.09, -5.74, 8.62], [-4.3, -5.77, 8.61], [-5.67, -8.21, 8.62], [0.0, -6.58, 9.59], [-5.69, -6.57, 9.69], [-4.11, -4.18, 9.88], [-4.45, -9.15, 9.85], [-2.82, -6.4, 9.87], [1.56, -4.22, 9.87], [-1.55, -4.18, 9.85], [-0.03, -1.48, 9.87], [-2.89, -8.25, 10.48], [0.04, -3.27, 10.52], [-5.68, -9.86, 11.05], [-2.87, -4.95, 11.07], [0.0, -6.58, 11.61], [-5.7, -6.58, 11.59], [-1.59, -5.67, 12.3], [1.59, -5.67, 12.3], [-2.85, -3.48, 12.3], [-7.29, -5.67, 12.3], [-4.11, -5.67, 12.3], [-5.7, -8.41, 12.3], [-2.85, -8.23, 12.44], [0.0, -3.29, 12.44], [1.42, -4.11, 13.4], [-4.28, -9.05, 13.4], [0.0, -1.65, 13.4], [-4.28, -4.11, 13.4], [-1.42, -4.11, 13.4], [-2.85, -6.58, 13.4], [2.85, -4.94, 14.37], [-2.85, -4.94, 14.37], [-1.26, -2.56, 14.5], [-1.59, -7.5, 14.5], [0.0, -4.75, 14.5], [-4.11, -7.5, 14.5], [1.26, -2.56, 14.5], [-5.7, -4.75, 14.5], [0.0, -6.58, 15.15], [-5.7, -6.58, 15.15], [-2.85, -8.23, 15.73], [0.0, -3.29, 15.73], [2.85, -4.94, 16.31], [-2.85, -4.94, 16.31], [1.26, -4.02, 16.96], [-4.11, -8.96, 16.96], [0.0, -1.83, 16.96], [-4.44, -4.02, 16.96], [-1.26, -4.02, 16.96], [-2.85, -6.77, 16.96], [0.0, -6.58, 17.09], [-5.7, -6.58, 17.09], [-4.28, -7.4, 18.05], [-1.42, -7.4, 18.05], [-5.7, -4.94, 18.05], [-1.42, -2.47, 18.05], [-7.12, -7.4, 18.05], [0.0, -4.94, 18.05], [-2.85, -8.23, 19.02], [0.0, -3.29, 19.02], [-6.96, -5.85, 19.15], [1.26, -5.85, 19.15], [-5.7, -8.04, 19.15], [-1.26, -5.85, 19.15], [-4.44, -5.85, 19.15], [-2.85, -3.1, 19.15], [-5.69, -9.86, 19.87], [-2.87, -4.92, 19.74], [0.05, -6.59, 20.39], [-5.72, -6.59, 20.4], [-2.88, -8.25, 20.95], [0.02, -3.27, 21.0], [-4.42, -7.32, 21.61], [-1.26, -7.36, 21.71], [-5.71, -5.13, 21.6], [-1.61, -2.4, 21.5], [-6.94, -7.33, 21.57], [0.0, -5.18, 21.64], [-5.69, -9.87, 21.79], [-2.92, -4.98, 21.66], [-1.5, -5.72, 22.54], [1.5, -5.7, 22.83], [-2.87, -3.25, 22.57], [-7.16, -5.73, 22.78], [-4.36, -5.79, 22.69], [-5.75, -8.23, 22.76], [-2.86, -1.71, 23.57], [-5.7, -6.6, 23.7], [-4.09, -4.25, 23.74], [-4.45, -9.08, 23.85], [-2.83, -6.37, 23.82], [1.44, -4.14, 23.77], [-1.59, -4.21, 23.56], [-0.0, -1.52, 23.61], [-2.86, -8.25, 23.99], [-0.16, -3.21, 24.24], [-2.69, -4.79, 24.8], [-2.86, -1.66, 6.66], [-0.1, -13.22, 7.24], [2.93, -8.18, 7.31], [-1.53, -12.25, 7.7], [-4.15, -2.4, 7.52], [-2.83, -10.01, 7.7], [1.27, -7.35, 7.51], [-4.14, -12.26, 7.73], [2.82, -10.04, 7.51], [-0.03, -0.02, 7.79], [0.03, -9.86, 7.8], [1.34, -10.67, 8.77], [-1.33, -0.77, 8.79], [-0.02, -8.31, 8.77], [-4.24, -10.68, 8.62], [-1.45, -10.71, 8.61], [-2.82, -13.14, 8.62], [-2.85, -1.64, 9.59], [-2.84, -11.51, 9.69], [-1.26, -9.11, 9.88], [-1.6, -14.09, 9.85], [0.03, -11.34, 9.87], [4.41, -9.16, 9.87], [1.3, -9.12, 9.85], [2.82, -6.42, 9.87], [-0.04, -13.19, 10.48], [2.89, -8.2, 10.52], [-2.83, -14.8, 11.05], [-0.02, -9.89, 11.07], [2.85, -11.52, 11.61], [-2.85, -11.52, 11.59], [1.26, -10.6, 12.3], [4.44, -10.6, 12.3], [0.0, -8.41, 12.3], [-4.44, -10.6, 12.3], [-1.26, -10.6, 12.3], [-2.85, -13.35, 12.3], [0.0, -13.16, 12.44], [2.85, -8.23, 12.44], [4.28, -9.05, 13.4], [-1.42, -13.99, 13.4], [2.85, -6.58, 13.4], [-1.42, -9.05, 13.4], [1.42, -9.05, 13.4], [-0.0, -11.52, 13.4], [-8.55, -4.94, 14.37], [-0.0, -9.87, 14.37], [1.59, -7.5, 14.5], [1.26, -12.43, 14.5], [2.85, -9.69, 14.5], [-1.26, -12.43, 14.5], [4.11, -7.5, 14.5], [-2.85, -9.69, 14.5], [2.85, -11.52, 15.15], [-2.85, -11.52, 15.15], [0.0, -13.16, 15.73], [2.85, -8.23, 15.73], [-8.55, -4.94, 16.31], [-0.0, -9.87, 16.31], [4.11, -8.96, 16.96], [-1.26, -13.89, 16.96], [2.85, -6.77, 16.96], [-1.59, -8.96, 16.96], [1.59, -8.96, 16.96], [-0.0, -11.71, 16.96], [2.85, -11.52, 17.09], [-2.85, -11.52, 17.09], [-1.42, -12.34, 18.05], [-4.28, -2.47, 18.05], [-2.85, -9.87, 18.05], [1.42, -7.4, 18.05], [4.28, -7.4, 18.05], [2.85, -9.87, 18.05], [0.0, -13.16, 19.02], [2.85, -8.23, 19.02], [-4.11, -10.79, 19.15], [4.11, -10.79, 19.15], [-2.85, -12.98, 19.15], [1.59, -10.79, 19.15], [-1.59, -10.79, 19.15], [0.0, -8.04, 19.15], [5.7, -9.87, 19.85], [0.0, -9.9, 19.83], [2.86, -11.5, 20.36], [-2.87, -11.52, 20.43], [-5.77, -3.33, 20.95], [2.91, -8.21, 21.01], [-1.58, -12.23, 21.6], [1.53, -12.26, 21.53], [-2.82, -10.02, 21.66], [1.25, -7.31, 21.69], [-4.11, -12.19, 21.63], [2.81, -10.05, 21.55], [-2.85, -14.75, 21.74], [-0.0, -9.9, 21.8], [1.5, -10.75, 22.66], [4.28, -10.67, 22.8], [0.06, -8.27, 22.7], [-4.3, -10.71, 22.9], [-1.48, -10.78, 22.72], [-2.88, -13.18, 22.85], [0.04, -6.65, 23.98], [-2.83, -11.5, 23.74], [-1.22, -9.18, 23.92], [-1.53, -14.03, 23.75], [0.03, -11.4, 23.88], [4.34, -9.11, 23.7], [1.3, -9.15, 23.84], [2.82, -6.44, 23.83], [-5.67, -3.4, 24.21], [2.93, -8.2, 24.39], [0.11, -9.95, 24.85], [-1.54, -13.39, 47.1], [-4.46, -11.1, 45.74], [-2.12, -9.71, 45.73], [-6.96, -4.02, 45.7], [-4.46, -8.39, 45.55], [-3.64, -9.82, 45.3], [-6.73, -7.11, 44.86], [-4.44, -5.78, 44.86], [-5.74, -3.47, 44.79], [-8.05, -4.81, 44.81], [-5.11, -7.26, 44.63], [1.23, -8.36, 44.46], [3.83, -8.02, 44.27], [-0.36, -10.43, 44.29], [0.39, -1.53, 43.9], [-4.24, -4.22, 43.9], [-3.57, -9.91, 43.59], [-0.81, -4.8, 43.48], [-3.69, -2.44, 43.44], [-1.43, -1.13, 43.44], [-0.0, -3.47, 43.33], [-2.37, -4.84, 43.38], [-4.88, -7.65, 43.04], [0.78, -7.58, 43.16], [-0.03, -6.14, 43.52], [-7.33, -6.05, 42.36], [-5.01, -4.72, 42.34], [-2.67, -1.6, 42.5], [-4.11, -8.98, 42.41], [2.09, -7.12, 42.32], [-0.28, -8.46, 42.32], [-1.63, -13.26, 42.21], [-6.55, -4.74, 41.83], [2.28, -10.18, 41.81], [-3.86, -12.1, 41.62], [-1.51, -10.75, 41.61], [-2.93, -8.37, 41.47], [-5.24, -9.7, 41.48], [-2.31, -12.09, 41.25], [-2.15, -2.5, 41.21], [1.29, -3.34, 40.59], [-3.15, -5.9, 40.58], [3.05, -6.57, 40.79], [-1.23, -9.04, 40.79], [-6.41, -4.99, 40.24], [1.98, -9.64, 40.27], [-0.98, -7.23, 40.0], [1.35, -5.91, 40.01], [2.76, -8.28, 39.89], [0.41, -9.6, 39.89], [-2.03, -12.58, 39.71], [-2.27, -2.29, 39.55], [2.63, -10.77, 39.25], [-4.51, -10.98, 39.15], [-2.17, -9.65, 39.15], [0.14, -6.49, 39.12], [-1.28, -13.9, 39.06], [-0.75, -2.25, 39.03], [-3.09, -3.57, 39.03], [-4.49, -8.31, 38.93], [-3.69, -9.7, 38.63], [-0.61, -5.18, 38.48], [-6.71, -7.13, 38.29], [-4.37, -5.81, 38.29], [-5.77, -3.44, 38.17], [-8.11, -4.77, 38.18], [-5.15, -7.17, 37.93], [0.68, -7.41, 37.87], [3.98, -8.19, 37.43], [-0.29, -10.66, 37.43], [0.19, -1.61, 37.43], [-4.09, -4.08, 37.43], [-3.59, -9.88, 36.99], [-0.87, -4.7, 36.93], [-3.83, -2.3, 36.68], [-1.5, -0.97, 36.69], [-0.09, -3.34, 36.58], [-2.44, -4.66, 36.57], [-4.88, -7.65, 36.39], [0.58, -7.23, 36.24], [-0.22, -5.84, 35.93], [-7.36, -6.04, 35.84], [-5.02, -4.71, 35.84], [2.99, -11.43, 35.81], [-4.13, -8.96, 35.74], [2.1, -7.19, 35.71], [-0.24, -8.51, 35.71], [-1.64, -13.24, 35.62], [-6.54, -4.76, 35.31], [2.24, -10.11, 35.16], [-3.86, -12.07, 34.98], [-1.52, -10.75, 34.97], [-2.92, -8.38, 34.86], [-5.26, -9.7, 34.87], [-2.3, -12.11, 34.62], [-2.17, -2.47, 34.56], [1.14, -3.26, 34.12], [-3.14, -5.72, 34.12], [3.04, -6.55, 34.12], [-1.24, -9.02, 34.12], [-6.44, -4.94, 33.68], [1.98, -9.64, 33.62], [-0.98, -7.23, 33.37], [1.35, -5.91, 33.38], [2.76, -8.28, 33.26], [0.41, -9.6, 33.26], [-2.03, -12.58, 33.08], [-2.27, -2.29, 32.92], [2.63, -10.77, 32.62], [-4.51, -10.98, 32.52], [-2.17, -9.65, 32.52], [0.14, -6.49, 32.49], [-1.28, -13.9, 32.43], [-0.75, -2.25, 32.4], [-3.09, -3.57, 32.4], [-4.49, -8.31, 32.3], [-3.69, -9.7, 32.0], [-0.61, -5.18, 31.85], [-6.71, -7.13, 31.66], [-4.37, -5.81, 31.66], [-5.77, -3.44, 31.54], [-8.11, -4.77, 31.55], [-5.15, -7.17, 31.29], [0.66, -7.45, 31.23], [4.01, -8.31, 30.96], [-0.17, -10.75, 31.09], [0.23, -1.64, 30.71], [-4.11, -4.05, 30.84], [-3.6, -9.95, 30.32], [-0.87, -4.67, 30.32], [1.84, -12.08, 30.18], [-1.49, -0.92, 30.15], [-0.04, -3.36, 29.97], [-2.45, -4.61, 30.04], [-4.8, -7.71, 29.73], [0.48, -7.25, 29.63], [-0.42, -5.95, 29.33], [-7.39, -5.9, 29.2], [-5.09, -4.51, 29.27], [3.0, -11.41, 29.29], [-4.14, -9.05, 29.04], [1.97, -7.1, 29.0], [-0.21, -8.62, 29.05], [-1.51, -13.44, 27.91], [-6.36, -5.0, 28.36], [2.29, -10.08, 28.59], [-3.98, -12.3, 27.76], [-1.77, -10.87, 27.23], [-2.83, -8.54, 28.17], [-5.13, -9.83, 28.02], [-2.45, -12.26, 27.5], [-2.18, -2.57, 28.19], [-6.4, -7.86, 26.01], [-3.17, -5.68, 27.87], [2.67, -6.6, 27.41], [-1.14, -9.09, 27.54], [-5.72, -5.67, 27.08], [2.17, -9.84, 26.97], [-0.73, -7.89, 26.29], [1.2, -6.03, 26.44], [2.52, -8.3, 26.54], [0.58, -10.06, 26.56], [-2.01, -2.51, 26.55], [3.13, -10.86, 26.22], [-0.17, -6.45, 25.59], [-0.5, -2.8, 26.15], [-3.09, -3.63, 26.08], [-1.42, -5.53, 25.92]], "relaxed_positions_A": [[-0.01, -6.6, 6.66], [-2.95, -8.29, 7.24], [0.08, -3.25, 7.31], [-4.38, -7.32, 7.7], [-1.3, -7.34, 7.52], [-5.68, -5.07, 7.7], [-1.58, -2.42, 7.51], [-6.99, -7.33, 7.73], [-0.03, -5.1, 7.51], [2.82, -4.95, 7.79], [-2.82, -4.92, 7.8], [-1.51, -5.73, 8.77], [1.52, -5.71, 8.79], [-2.87, -3.38, 8.77], [-7.09, -5.74, 8.62], [-4.3, -5.77, 8.61], [-5.67, -8.21, 8.62], [0.0, -6.58, 9.59], [-5.69, -6.57, 9.69], [-4.11, -4.18, 9.88], [-4.45, -9.15, 9.85], [-2.82, -6.4, 9.87], [1.56, -4.22, 9.87], [-1.55, -4.18, 9.85], [-0.03, -1.48, 9.87], [-2.89, -8.25, 10.48], [0.04, -3.27, 10.52], [-5.68, -9.86, 11.05], [-2.87, -4.95, 11.07], [0.0, -6.58, 11.61], [-5.7, -6.58, 11.59], [-1.59, -5.67, 12.3], [1.59, -5.67, 12.3], [-2.85, -3.48, 12.3], [-7.29, -5.67, 12.3], [-4.11, -5.67, 12.3], [-5.7, -8.41, 12.3], [-2.85, -8.23, 12.44], [0.0, -3.29, 12.44], [1.42, -4.11, 13.4], [-4.28, -9.05, 13.4], [0.0, -1.65, 13.4], [-4.28, -4.11, 13.4], [-1.42, -4.11, 13.4], [-2.85, -6.58, 13.4], [2.85, -4.94, 14.37], [-2.85, -4.94, 14.37], [-1.26, -2.56, 14.5], [-1.59, -7.5, 14.5], [0.0, -4.75, 14.5], [-4.11, -7.5, 14.5], [1.26, -2.56, 14.5], [-5.7, -4.75, 14.5], [0.0, -6.58, 15.15], [-5.7, -6.58, 15.15], [-2.85, -8.23, 15.73], [0.0, -3.29, 15.73], [2.85, -4.94, 16.31], [-2.85, -4.94, 16.31], [1.26, -4.02, 16.96], [-4.11, -8.96, 16.96], [0.0, -1.83, 16.96], [-4.44, -4.02, 16.96], [-1.26, -4.02, 16.96], [-2.85, -6.77, 16.96], [0.0, -6.58, 17.09], [-5.7, -6.58, 17.09], [-4.28, -7.4, 18.05], [-1.42, -7.4, 18.05], [-5.7, -4.94, 18.05], [-1.42, -2.47, 18.05], [-7.12, -7.4, 18.05], [0.0, -4.94, 18.05], [-2.85, -8.23, 19.02], [0.0, -3.29, 19.02], [-6.96, -5.85, 19.15], [1.26, -5.85, 19.15], [-5.7, -8.04, 19.15], [-1.26, -5.85, 19.15], [-4.44, -5.85, 19.15], [-2.85, -3.1, 19.15], [-5.69, -9.87, 19.84], [-2.87, -4.93, 19.72], [0.05, -6.59, 20.38], [-5.72, -6.59, 20.38], [-2.88, -8.25, 20.93], [0.02, -3.27, 20.97], [-4.42, -7.33, 21.62], [-1.26, -7.36, 21.73], [-5.71, -5.14, 21.6], [-1.6, -2.39, 21.5], [-6.94, -7.33, 21.58], [0.01, -5.18, 21.64], [-5.69, -9.87, 21.8], [-2.91, -4.97, 21.66], [-1.5, -5.72, 22.53], [1.5, -5.71, 22.81], [-2.87, -3.24, 22.56], [-7.16, -5.73, 22.77], [-4.35, -5.79, 22.68], [-5.74, -8.23, 22.74], [-2.86, -1.71, 23.58], [-5.7, -6.6, 23.71], [-4.08, -4.25, 23.73], [-4.45, -9.07, 23.86], [-2.82, -6.36, 23.82], [1.44, -4.14, 23.77], [-1.57, -4.2, 23.56], [0.0, -1.51, 23.62], [-2.85, -8.24, 23.96], [-0.15, -3.2, 24.26], [-2.68, -4.77, 24.79], [-2.86, -1.66, 6.66], [-0.1, -13.22, 7.24], [2.93, -8.18, 7.31], [-1.53, -12.25, 7.7], [-4.15, -2.4, 7.52], [-2.83, -10.01, 7.7], [1.27, -7.35, 7.51], [-4.14, -12.26, 7.73], [2.82, -10.04, 7.51], [-0.03, -0.02, 7.79], [0.03, -9.86, 7.8], [1.34, -10.67, 8.77], [-1.33, -0.77, 8.79], [-0.02, -8.31, 8.77], [-4.24, -10.68, 8.62], [-1.45, -10.71, 8.61], [-2.82, -13.14, 8.62], [-2.85, -1.64, 9.59], [-2.84, -11.51, 9.69], [-1.26, -9.11, 9.88], [-1.6, -14.09, 9.85], [0.03, -11.34, 9.87], [4.41, -9.16, 9.87], [1.3, -9.12, 9.85], [2.82, -6.42, 9.87], [-0.04, -13.19, 10.48], [2.89, -8.2, 10.52], [-2.83, -14.8, 11.05], [-0.02, -9.89, 11.07], [2.85, -11.52, 11.61], [-2.85, -11.52, 11.59], [1.26, -10.6, 12.3], [4.44, -10.6, 12.3], [0.0, -8.41, 12.3], [-4.44, -10.6, 12.3], [-1.26, -10.6, 12.3], [-2.85, -13.35, 12.3], [0.0, -13.16, 12.44], [2.85, -8.23, 12.44], [4.28, -9.05, 13.4], [-1.42, -13.99, 13.4], [2.85, -6.58, 13.4], [-1.42, -9.05, 13.4], [1.42, -9.05, 13.4], [0.0, -11.52, 13.4], [-8.55, -4.94, 14.37], [0.0, -9.87, 14.37], [1.59, -7.5, 14.5], [1.26, -12.43, 14.5], [2.85, -9.69, 14.5], [-1.26, -12.43, 14.5], [4.11, -7.5, 14.5], [-2.85, -9.69, 14.5], [2.85, -11.52, 15.15], [-2.85, -11.52, 15.15], [0.0, -13.16, 15.73], [2.85, -8.23, 15.73], [-8.55, -4.94, 16.31], [0.0, -9.87, 16.31], [4.11, -8.96, 16.96], [-1.26, -13.89, 16.96], [2.85, -6.77, 16.96], [-1.59, -8.96, 16.96], [1.59, -8.96, 16.96], [0.0, -11.71, 16.96], [2.85, -11.52, 17.09], [-2.85, -11.52, 17.09], [-1.42, -12.34, 18.05], [-4.28, -2.47, 18.05], [-2.85, -9.87, 18.05], [1.42, -7.4, 18.05], [4.28, -7.4, 18.05], [2.85, -9.87, 18.05], [0.0, -13.16, 19.02], [2.85, -8.23, 19.02], [-4.11, -10.79, 19.15], [4.11, -10.79, 19.15], [-2.85, -12.98, 19.15], [1.59, -10.79, 19.15], [-1.59, -10.79, 19.15], [0.0, -8.04, 19.15], [5.7, -9.87, 19.82], [-0.0, -9.9, 19.81], [2.87, -11.5, 20.34], [-2.87, -11.53, 20.41], [-5.77, -3.33, 20.94], [2.91, -8.2, 20.98], [-1.58, -12.23, 21.61], [1.53, -12.26, 21.54], [-2.83, -10.02, 21.68], [1.26, -7.31, 21.69], [-4.11, -12.19, 21.65], [2.82, -10.05, 21.56], [-2.85, -14.76, 21.73], [-0.0, -9.9, 21.81], [1.51, -10.75, 22.65], [4.29, -10.68, 22.77], [0.06, -8.27, 22.69], [-4.28, -10.7, 22.9], [-1.48, -10.78, 22.72], [-2.87, -13.18, 22.84], [0.05, -6.65, 23.99], [-2.82, -11.5, 23.75], [-1.21, -9.17, 23.95], [-1.53, -14.04, 23.75], [0.04, -11.4, 23.87], [4.36, -9.13, 23.72], [1.32, -9.15, 23.85], [2.82, -6.42, 23.85], [-5.67, -3.4, 24.18], [2.95, -8.19, 24.33], [0.12, -9.96, 24.83], [-1.57, -13.39, 47.1], [-4.49, -11.1, 45.74], [-2.15, -9.72, 45.73], [-6.99, -4.03, 45.7], [-4.49, -8.39, 45.55], [-3.67, -9.82, 45.3], [-6.76, -7.11, 44.86], [-4.47, -5.79, 44.86], [-5.77, -3.48, 44.79], [-8.09, -4.82, 44.81], [-5.14, -7.27, 44.63], [1.2, -8.37, 44.46], [3.8, -8.02, 44.27], [-0.39, -10.44, 44.28], [0.35, -1.54, 43.9], [-4.27, -4.22, 43.9], [-3.6, -9.91, 43.59], [-0.84, -4.81, 43.48], [-3.72, -2.45, 43.44], [-1.46, -1.14, 43.43], [-0.03, -3.48, 43.32], [-2.4, -4.85, 43.37], [-4.91, -7.66, 43.03], [0.75, -7.58, 43.16], [-0.06, -6.15, 43.52], [-7.36, -6.06, 42.35], [-5.04, -4.72, 42.34], [-2.7, -1.61, 42.49], [-4.15, -8.99, 42.4], [2.05, -7.12, 42.32], [-0.31, -8.46, 42.32], [-1.66, -13.27, 42.21], [-6.58, -4.74, 41.83], [2.25, -10.19, 41.81], [-3.89, -12.11, 41.62], [-1.54, -10.76, 41.61], [-2.96, -8.38, 41.47], [-5.27, -9.71, 41.48], [-2.34, -12.1, 41.25], [-2.18, -2.51, 41.2], [1.26, -3.34, 40.59], [-3.18, -5.9, 40.58], [3.02, -6.57, 40.79], [-1.26, -9.04, 40.79], [-6.44, -5.0, 40.24], [1.95, -9.65, 40.27], [-1.01, -7.24, 39.99], [1.32, -5.92, 40.01], [2.72, -8.28, 39.89], [0.38, -9.6, 39.89], [-2.06, -12.59, 39.7], [-2.3, -2.3, 39.55], [2.6, -10.78, 39.25], [-4.54, -10.98, 39.15], [-2.2, -9.66, 39.15], [0.11, -6.5, 39.12], [-1.31, -13.9, 39.06], [-0.78, -2.26, 39.03], [-3.12, -3.58, 39.02], [-4.53, -8.31, 38.93], [-3.72, -9.7, 38.63], [-0.64, -5.18, 38.47], [-6.74, -7.14, 38.29], [-4.4, -5.82, 38.28], [-5.8, -3.45, 38.17], [-8.14, -4.77, 38.18], [-5.18, -7.18, 37.93], [0.65, -7.42, 37.87], [3.95, -8.2, 37.43], [-0.32, -10.67, 37.43], [0.16, -1.62, 37.43], [-4.12, -4.09, 37.43], [-3.62, -9.88, 36.99], [-0.9, -4.71, 36.93], [-3.86, -2.3, 36.68], [-1.53, -0.98, 36.69], [-0.13, -3.35, 36.58], [-2.47, -4.67, 36.57], [-4.91, -7.65, 36.39], [0.55, -7.24, 36.24], [-0.25, -5.84, 35.93], [-7.39, -6.05, 35.84], [-5.05, -4.72, 35.83], [2.96, -11.43, 35.8], [-4.16, -8.97, 35.74], [2.07, -7.19, 35.71], [-0.27, -8.51, 35.71], [-1.68, -13.25, 35.61], [-6.57, -4.77, 35.31], [2.21, -10.12, 35.16], [-3.89, -12.07, 34.98], [-1.55, -10.75, 34.97], [-2.95, -8.39, 34.85], [-5.29, -9.71, 34.87], [-2.33, -12.11, 34.62], [-2.2, -2.48, 34.56], [1.1, -3.26, 34.12], [-3.17, -5.73, 34.11], [3.01, -6.56, 34.11], [-1.27, -9.03, 34.12], [-6.47, -4.95, 33.67], [1.95, -9.65, 33.61], [-1.01, -7.24, 33.36], [1.32, -5.92, 33.38], [2.72, -8.28, 33.26], [0.38, -9.6, 33.26], [-2.06, -12.59, 33.07], [-2.3, -2.3, 32.92], [2.6, -10.78, 32.62], [-4.54, -10.98, 32.52], [-2.2, -9.66, 32.52], [0.11, -6.5, 32.49], [-1.31, -13.9, 32.43], [-0.78, -2.26, 32.4], [-3.12, -3.58, 32.39], [-4.53, -8.31, 32.3], [-3.72, -9.7, 32.0], [-0.64, -5.18, 31.84], [-6.74, -7.14, 31.66], [-4.4, -5.82, 31.65], [-5.8, -3.45, 31.54], [-8.14, -4.77, 31.55], [-5.18, -7.18, 31.28], [0.65, -7.45, 31.24], [3.96, -8.29, 30.86], [-0.23, -10.74, 31.0], [0.21, -1.65, 30.68], [-4.14, -4.06, 30.81], [-3.62, -9.95, 30.33], [-0.9, -4.68, 30.31], [1.81, -12.09, 30.18], [-1.52, -0.92, 30.14], [-0.07, -3.37, 29.98], [-2.48, -4.63, 30.04], [-4.82, -7.72, 29.74], [0.47, -7.25, 29.63], [-0.44, -5.96, 29.33], [-7.39, -5.95, 29.22], [-5.12, -4.54, 29.27], [2.97, -11.41, 29.28], [-4.15, -9.05, 29.04], [1.96, -7.11, 29.03], [-0.24, -8.62, 29.09], [-1.55, -13.54, 27.93], [-6.37, -5.05, 28.35], [2.24, -10.07, 28.6], [-3.99, -12.31, 27.9], [-1.7, -10.92, 27.56], [-2.87, -8.52, 28.15], [-5.15, -9.84, 28.04], [-2.45, -12.3, 27.63], [-2.21, -2.58, 28.19], [-6.3, -7.94, 25.93], [-3.17, -5.68, 27.83], [2.65, -6.6, 27.4], [-1.16, -9.08, 27.56], [-5.69, -5.74, 27.1], [2.14, -9.83, 26.98], [-0.73, -7.84, 26.37], [1.19, -6.0, 26.46], [2.51, -8.29, 26.58], [0.55, -10.05, 26.56], [-2.02, -2.5, 26.55], [3.11, -10.85, 26.24], [-0.17, -6.43, 25.59], [-0.51, -2.78, 26.17], [-3.1, -3.63, 26.08], [-1.41, -5.5, 25.91]], "largest_force_eV_per_A": 0.054}, "notes_on_the_results": {"warnings": ["The slab of ZnAl₂O₄ carries a field, by which its levels are put 0.32 eV lower at the interface than in its middle. The values are less sure for that.", "Alone, the slab of ZnAl₂O₄ has states deep in its gap, as a face that isn't fully reconstructed does. Its bare levels, the dipole and the work may therefore be far from a real surface's, and so may the line-up where the crystals hardly bond.", "Alone, the slab of BaTiSi₃O₉ has states deep in its gap, as a face that isn't fully reconstructed does. Its bare levels, the dipole and the work may therefore be far from a real surface's, and so may the line-up where the crystals hardly bond.", "The joined cell has rearranged, moving an atom of Ba in BaTiSi₃O₉ by 1.9 Å, and another search could end elsewhere.", "Alone, the slab of ZnAl₂O₄ has rearranged, moving an atom of O by 3.0 Å. Its bare levels are that slab's, and the work is measured against it.", "Alone, the slab of BaTiSi₃O₉ has rearranged, moving an atom of O by 2.1 Å. Its bare levels are that slab's, and the work is measured against it.", "The joined cell is the search's own, and wasn't started again from the lower bare slabs, so it may not be the lowest. A lower one would have a higher work, and could have another line-up and dipole.", "The comparison with measurements had each search's own bare slabs and joined cell, so it doesn't test a work that is found this way."]}, "run_times": ["structure search with the learned potential PET-MAD and D3 (392 atoms): 3,284 s on 16 vCPUs (AMD EPYC).", "r²SCAN+rVV10 potentials and edges of a bulk crystal in our DFT code, 2 runs (14 to 28 atoms): 7 to 8 s each on 16 vCPUs (AMD EPYC).", "HSE06 band edges of a bulk crystal in our DFT code (14 atoms): 9 s on 16 vCPUs (AMD EPYC).", "HSE06 band edges of a bulk crystal in our DFT code (28 atoms): 24 s on 60 vCPUs (Intel Xeon).", "r²SCAN+rVV10 relaxation of a slab in our DFT code, 3 runs (168 to 392 atoms): 613 to 2,230 s each on 16 vCPUs (Intel Xeon).", "r²SCAN+rVV10 single point of a slab in our DFT code, 3 runs (168 to 392 atoms): 112 to 555 s each on 16 vCPUs (Intel Xeon).", "r²SCAN+rVV10 single point of the table's slab in our DFT code (224 atoms): 180 s on 16 vCPUs (Intel Xeon).", "r²SCAN+rVV10 relaxation of the film that starts from the table's slab in our DFT code (168 atoms): 424 s on 16 vCPUs (Intel Xeon).", "r²SCAN+rVV10 single point of the film that starts from the table's slab in our DFT code (168 atoms): 100 s on 16 vCPUs (Intel Xeon).", "HSE06 band edges of ZnAl₂O₄, at listed points and over the zone, in our DFT code (14 atoms): 14 s on 16 vCPUs (Intel Xeon).", "HSE06 band edges of BaTiSi₃O₉, at listed points and over the zone, in our DFT code (28 atoms): 31 s on 16 vCPUs (AMD EPYC)."]}